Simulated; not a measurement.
{"formula": "Y2Pt9Al", "space_group": "Cmmm", "property": "plasma frequency and Fermi velocity", "method": {"name": "r²SCAN", "program": "The DFT code and BoltzTraP2 26.3.1", "known_error": "In our tests on 28 metals, its plasma frequencies missed the measured ones by 13% in the median and were mostly too high, most of all in the magnets Fe and FeSn, at 1.7 and 2.6 times the measured."}, "notes": ["BoltzTraP2 interpolated the bands from 3168 irreducible k-points. The sums over the Fermi surface are at 300 K, without spin–orbit coupling. The plasma frequency is Drude's, unscreened. All electrons are taken to have one mean free path λ, which isn't calculated. Correlations that make electrons heavier are left out."], "values": {"plasma_frequency_eV": 4.06, "rms_fermi_velocity_1e5_m_per_s": 4.77, "resistivity_times_mean_free_path_1e-16_ohm_m2": 15.1, "lowest_plasma_frequency_eV": 3.93, "highest_plasma_frequency_eV": 4.23, "resistivity_times_mean_free_path_along_best_axis_1e-16_ohm_m2": 13.9, "resistivity_times_mean_free_path_along_worst_axis_1e-16_ohm_m2": 16.9}, "structure": {"cell": {"a": 5.392, "b": 8.938, "c": 8.881}, "sites": [["Y", "4k", 0, 0, 0.2324], ["Pt", "2b", 0.5, 0, 0], ["Pt", "4e", 0.25, 0.25, 0], ["Pt", "4f", 0.25, 0.25, 0.5], ["Pt", "8n", 0, 0.3372, 0.2549], ["Al", "2c", 0.5, 0, 0.5]], "relaxed_in": "r²SCAN", "starting_structure": "a guess, made by putting other elements into a known structure and scaling its cell"}, "ground_state": {"method": "r²SCAN", "program": "dft", "energy_above_hull_meV_per_atom": 43, "magnetic_order": "none"}, "notes_on_the_results": {"notes": ["The plasma frequency is 4.23 eV along c, 4.02 along a and 3.93 along b, with a root mean square of 4.06. On their own k-mesh, these sums have 0.50 states per eV and atom at the Fermi level.", "The resistivity times λ is 13.9 × 10⁻¹⁶ Ω m² along c, 14.9 along a and 16.9 along b, with a harmonic mean of 15.1."]}, "run_times": {"this_property": ["r²SCAN single point with band energies, 13 runs (12 atoms, 240 k-points): from 16 s (bands at 78 k-points) to 72 s (bands at 792 k-points) on 16 vCPUs, summing to 7.9 min.", "BoltzTraP2, band interpolation and Boltzmann transport, 4 runs (12 atoms, 8 bands): from 5 s (78 irreducible k-points) to 16 s (1,144 irreducible k-points) on 4 vCPUs (Intel Xeon), summing to 33 s.", "BoltzTraP2, band interpolation and Boltzmann transport (12 atoms, 8 bands, 3,168 irreducible k-points): 39 s on 32 vCPUs (AMD EPYC).", "Together these used 2.5 vCPU-hours."]}}